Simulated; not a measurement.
{"material": "Pnnm CuSe₂(010) on R-3c Al₂O₃(01-12)", "family": "metals on semiconductors and insulators", "design": {"substrate": "Al2O3", "film": "CuSe2", "fit": 1}, "method": "One abrupt interface between two stoichiometric slabs in vacuum, at 0 K, with the film strained to the substrate. Indices are on the axes of each space group's standard setting. Each crystal was relaxed beforehand in r²SCAN+rVV10 in VASP. The learned potential PET-MAD ranked its faces and endings, and with D3 chose the arrangement, and but for magnetic metals and some other magnets set the film's thinning and inner displacements and each slab's far face, which DFT holds as they are. r²SCAN+rVV10 in our DFT code (PAW, 480 eV, dipole correction) relaxed up to 6 Å on each side of the interface, and the same atoms of each slab alone, for up to three pairs of endings. The values are those of the pair with the highest work of separation less the cost of its two cuts, which is the potential's less what the bare slabs gain in DFT. Band edges are those of the unstrained bulk crystals in HSE06, plus any spin–orbit shift from r²SCAN in VASP, lined up by the atoms' potentials in each slab's middle, and followed to the interface along any field there.", "check_against_measurements": {"summary": "The barriers were compared with published measurements on 249 pairs, whatever face was measured and with a pair's two barriers related by its measured gap, and were 0.45 eV off for electrons and 0.53 for holes (root mean square), with the largest misses on wide gaps. Their differences between two substrates under one metal beat predicting none, though for electrons only narrowly without the gaps of over 5 eV, but those between two metals on one substrate didn't: they were 0.44 eV off against 0.38, though 70% of those measured at 0.2 eV or more had the right sign. The works were compared with those of 62 pairs, mostly from liquid drops on ceramics or glass and then raised by 28% (the median by which the solid metals' calculated surface energies exceed their liquids' measured surface tensions), and were 0.76 J/m² too high on average, most of all on nitrides, SiC and diamond, and their differences were worse than predicting none (1.04 against 0.54 J/m²). The dipole is unchecked. Where two metals' barriers were calculated to differ by 0.65 eV or more, the measured difference was typically a third of that, so a ranking of metals is the calculation's, and may not hold in real contacts. The 25 electron barriers that were calculated at 0.6 eV or less, with 1.5 eV or more for holes, were 0.5 eV too low on average. About a fifth of the library was added after this comparison: most of its magnets, ordered alloys and semimetals, every crystal of over 24 atoms, and those with Pr, Nd or a noble gas. Eleven electron barriers with those metals, seven of them Cr's, were then 0.77 eV off, or 0.43 without Cr on BN, which was 2.2 eV too low. Three more were stopped unfinished.", "properties": {"electron barrier": {"bar": "missed, with an error in a change of substrate of 0.63 eV, against a bar of 0.40 and 1.31 for predicting no change", "least_change_taken_as_resolved": "0.65 eV"}, "hole barrier": {"bar": "missed, with an error in a change of substrate of 0.80 eV, against a bar of 0.40 and 1.71 for predicting no change", "least_change_taken_as_resolved": "0.8 eV"}}, "failed": {"a barrier's change between two metals on one substrate": "an error of 0.44 eV, against a bar of 0.40 and 0.38 for predicting no change", "work of separation": "an error in a change of 1.04 J/m², against a bar of 0.45 and 0.54 for predicting no change"}}, "known_limit": "Against measurements of liquid metals on crystals with a gap, this method's works of separation did worse than predicting no change. They are those of ideal, clean faces, and can be many times the measured ones, above all on diamond, SiC and nitrides. Our DFT code often warns that a k-mesh, which is shifted off Γ, lacks the crystal's symmetry. For 107 bulk crystals with that warning, the HSE06 gaps were within 0.1 eV of VASP's. Its effect on the slabs is untested.", "warnings": ["Nothing tests how far the two crystals would react in time, or whether this interface could be grown. Other faces, endings or oxygen contents can give very different values."], "substrate": {"formula": "Al2O3", "space_group": "R-3c", "lattice_lengths_A": [4.749, 4.749, 12.952], "face": "(01-12)", "cells_in_the_ending": 1, "outer_planes_before_relaxing": "O₂, Al₂ at 0.4 Å, O₂ at 1.1 Å, Al₂ at 1.8 Å", "on_the_relaxed_bare_face": "each element's outermost atom lies at a depth of 0.0 Å for O and 0.4 Å for Al", "hse06_gap_eV": 8.2, "r2scan_rvv10_gap_without_spin_orbit_coupling_eV": 7.18, "spin_orbit_coupling_included": false, "bare_ionisation_energy_eV": 8.26, "bare_electron_affinity_eV": 0.06}, "film": {"formula": "CuSe2", "space_group": "Pnnm", "lattice_lengths_A": [5.006, 6.195, 3.737], "face": "(010)", "cells_in_the_ending": 1, "outer_planes_before_relaxing": "Se, Cu at 0.7 Å, Se at 1.4 Å", "on_the_relaxed_bare_face": "each element's outermost atom lies at a depth of 0.0 Å for Se and 0.9 Å for Cu", "note": "The lattice lengths are the unstrained crystal's, and the bare levels the strained film's.", "bare_work_function_eV": 5.26}, "fit": "5 cells of CuSe₂(010) on 4 of Al₂O₃(01-12), with [100] along [01-1-1], in 97.2 Å² and 260 atoms; the film is strained by +2.2% and +1.7% in the plane and −2.2% along its normal", "values": {"electron_barrier_eV": 5.43, "hole_barrier_eV": 2.77, "work_of_separation_J_per_m2": 0.43, "shortest_distance_across_A": 2.66, "interface_dipole_eV": -0.23}, "standard_errors": {}, "definitions": {"electron_barrier_eV": "The substrate's conduction edge less the Fermi level.", "hole_barrier_eV": "The Fermi level less the substrate's valence edge.", "work_of_separation_J_per_m2": "The energy to part the interface into two relaxed slabs, with the film still strained.", "shortest_distance_across_A": "The shortest distance between an atom of the substrate and one of the film.", "interface_dipole_eV": "How far joining raises the film's levels against the substrate's, from where a common vacuum level puts them."}, "search": ["the learned potential PET-MAD, with D3's dispersion, relaxed 32 placings, and has a work of separation of 0.47 J/m² for this one", "Al₂O₃ ends, before relaxing and in one cell of its face, in O₂, Al₂ at 0.4 Å, O₂ at 1.1 Å, Al₂ at 1.8 Å", "CuSe₂ ends, before relaxing and in one cell of its face, in Se, Cu at 0.7 Å, Se at 1.4 Å"], "other_endings": [], "bonding": "shortest distance across 2.66 Å (Se–Al, the film's atom first); contacts within 1.17 times their covalent radii and 0.7 Å of both atoms' shortest: Se–Al 2.1 per nm² at 2.66–2.71 Å", "structure": {"cell_A": [[0.0, 5.115, 0.0], [-18.996, 0.0, 0.0], [0.0, 0.0, 43.2]], "symbols": "O O Al Al O O Al Al O O O O Al Al O O Al Al O O O O Al Al O O Al Al O O O O Al Al O O Al Al O O O O Al Al O O Al Al O O O O Al Al O O Al Al O O O O Al Al O O Al Al O O O O Al Al O O Al Al O O O O Al Al O O Al Al O O O O Al Al O O Al Al O O O O Al Al O O Al Al O O O O Al Al O O Al Al O O O O Al Al O O Al Al O O O O Al Al O O Al Al O O O O Al Al O O Al Al O O O O Al Al O O Al Al O O O O Al Al O O Al Al O O O O Al Al O O Al Al O O O O Al Al O O Al Al O O O O Al Al O O Al Al O O Se Cu Se Se Cu Se Se Cu Se Se Cu Se Se Cu Se Se Cu Se Se Cu Se Se Cu Se Se Cu Se Se Cu Se Se Cu Se Se Cu Se Se Cu Se Se Cu Se Se Cu Se Se Cu Se Se Cu Se Se Cu Se Se Cu Se Se Cu Se", "substrate_atoms": 200, "positions_from_the_learned_potential_A": [[-11.11, 1.02, 7.18], [-10.26, 3.57, 7.19], [-9.63, 0.12, 7.59], [-11.74, 2.68, 7.59], [-12.8, 4.15, 8.1], [-13.32, 1.6, 8.1], [-11.89, 0.47, 8.87], [-14.23, 3.03, 8.87], [-10.23, 4.85, 9.32], [-11.14, 2.29, 9.32], [-13.51, 3.12, 10.6], [-12.61, 0.56, 10.6], [-11.87, 2.35, 10.99], [-9.5, 4.91, 10.99], [-10.42, 1.23, 11.69], [-10.95, 3.79, 11.69], [-14.25, 2.68, 12.4], [-11.87, 0.12, 12.4], [-12.6, 1.91, 12.76], [-13.52, 4.47, 12.76], [-11.15, 0.21, 14.1], [-10.23, 2.76, 14.1], [-9.5, 4.55, 14.46], [-11.87, 2.0, 14.46], [-12.79, 3.44, 15.17], [-13.33, 0.88, 15.17], [-11.87, 4.88, 15.87], [-14.25, 2.32, 15.87], [-10.23, 4.11, 16.23], [-11.15, 1.56, 16.23], [-13.52, 2.41, 17.57], [-12.6, 4.97, 17.57], [-11.87, 1.64, 17.93], [-9.5, 4.2, 17.93], [-10.42, 0.53, 18.61], [-10.95, 3.09, 18.61], [-14.26, 1.97, 19.35], [-11.88, 4.52, 19.33], [-12.6, 1.2, 19.72], [-13.52, 3.76, 19.72], [-11.14, 4.57, 20.98], [-10.24, 2.03, 21.0], [-9.48, 3.85, 21.45], [-11.91, 1.3, 21.45], [-12.82, 2.73, 22.24], [-13.33, 0.16, 22.22], [-11.77, 4.2, 22.7], [-14.39, 1.63, 22.83], [-10.27, 3.31, 23.13], [-11.11, 0.74, 23.09], [-6.36, 1.02, 7.18], [-5.51, 3.57, 7.19], [-4.88, 0.12, 7.59], [-6.99, 2.68, 7.59], [-8.05, 4.15, 8.1], [-8.57, 1.6, 8.1], [-7.14, 0.47, 8.87], [-9.48, 3.03, 8.87], [-5.48, 4.85, 9.32], [-6.39, 2.29, 9.32], [-8.76, 3.12, 10.6], [-7.86, 0.56, 10.6], [-7.12, 2.35, 10.99], [-4.75, 4.91, 10.99], [-5.67, 1.23, 11.69], [-6.2, 3.79, 11.69], [-9.5, 2.68, 12.4], [-7.12, 0.12, 12.4], [-7.85, 1.91, 12.76], [-8.77, 4.47, 12.76], [-6.4, 0.21, 14.1], [-5.48, 2.76, 14.1], [-4.75, 4.55, 14.46], [-7.12, 2.0, 14.46], [-8.04, 3.44, 15.17], [-8.58, 0.88, 15.17], [-7.12, 4.88, 15.87], [-9.5, 2.32, 15.87], [-5.48, 4.11, 16.23], [-6.4, 1.56, 16.23], [-8.77, 2.41, 17.57], [-7.85, 4.97, 17.57], [-7.12, 1.64, 17.93], [-4.75, 4.2, 17.93], [-5.67, 0.53, 18.61], [-6.21, 3.09, 18.61], [-9.5, 1.97, 19.34], [-7.12, 4.53, 19.34], [-7.85, 1.21, 19.73], [-8.77, 3.76, 19.72], [-6.38, 4.58, 20.99], [-5.46, 2.03, 21.01], [-4.73, 3.83, 21.44], [-7.1, 1.3, 21.45], [-8.05, 2.73, 22.21], [-8.56, 0.16, 22.22], [-6.99, 4.2, 22.71], [-9.62, 1.64, 22.74], [-5.52, 3.31, 23.15], [-6.33, 0.74, 23.11], [-1.61, 1.02, 7.18], [-0.77, 3.57, 7.19], [-0.13, 0.12, 7.59], [-2.24, 2.68, 7.59], [-3.3, 4.15, 8.1], [-3.82, 1.6, 8.1], [-2.39, 0.47, 8.87], [-4.73, 3.03, 8.87], [-0.73, 4.85, 9.32], [-1.64, 2.29, 9.32], [-4.01, 3.12, 10.6], [-3.11, 0.56, 10.6], [-2.37, 2.35, 10.99], [-0.0, 4.91, 10.99], [-0.92, 1.23, 11.69], [-1.45, 3.79, 11.69], [-4.75, 2.68, 12.4], [-2.37, 0.12, 12.4], [-3.1, 1.91, 12.76], [-4.02, 4.47, 12.76], [-1.65, 0.21, 14.1], [-0.73, 2.76, 14.1], [-0.0, 4.55, 14.46], [-2.37, 2.0, 14.46], [-3.29, 3.44, 15.17], [-3.83, 0.88, 15.17], [-2.37, 4.88, 15.87], [-4.75, 2.32, 15.87], [-0.73, 4.11, 16.23], [-1.65, 1.56, 16.23], [-4.02, 2.41, 17.57], [-3.1, 4.97, 17.57], [-2.37, 1.64, 17.93], [-0.0, 4.2, 17.93], [-0.92, 0.53, 18.61], [-1.46, 3.09, 18.61], [-4.75, 1.97, 19.35], [-2.37, 4.53, 19.33], [-3.1, 1.21, 19.71], [-4.02, 3.76, 19.71], [-1.64, 4.58, 20.98], [-0.72, 2.04, 21.01], [-0.0, 3.82, 21.45], [-2.37, 1.3, 21.44], [-3.3, 2.74, 22.18], [-3.82, 0.15, 22.19], [-2.27, 4.21, 22.71], [-4.81, 1.63, 22.84], [-0.8, 3.32, 23.15], [-1.63, 0.75, 23.11], [-15.85, 1.02, 7.18], [-15.01, 3.57, 7.19], [-14.38, 0.12, 7.59], [-16.49, 2.68, 7.59], [-17.55, 4.15, 8.1], [-18.07, 1.6, 8.1], [-16.64, 0.47, 8.87], [-18.98, 3.03, 8.87], [-14.98, 4.85, 9.32], [-15.89, 2.29, 9.32], [-18.26, 3.12, 10.6], [-17.36, 0.56, 10.6], [-16.62, 2.35, 10.99], [-14.25, 4.91, 10.99], [-15.17, 1.23, 11.69], [-15.7, 3.79, 11.69], [-19.0, 2.68, 12.4], [-16.62, 0.12, 12.4], [-17.35, 1.91, 12.76], [-18.27, 4.47, 12.76], [-15.89, 0.21, 14.1], [-14.97, 2.76, 14.1], [-14.25, 4.55, 14.46], [-16.62, 2.0, 14.46], [-17.54, 3.44, 15.17], [-18.08, 0.88, 15.17], [-16.62, 4.88, 15.87], [-19.0, 2.32, 15.87], [-14.97, 4.11, 16.23], [-15.89, 1.56, 16.23], [-18.27, 2.41, 17.57], [-17.35, 4.97, 17.57], [-16.62, 1.64, 17.93], [-14.25, 4.2, 17.93], [-15.17, 0.53, 18.61], [-15.7, 3.09, 18.61], [-0.0, 1.97, 19.35], [-16.63, 4.53, 19.33], [-17.35, 1.21, 19.71], [-18.27, 3.76, 19.71], [-15.89, 4.58, 20.98], [-14.98, 2.02, 21.02], [-14.26, 3.83, 21.46], [-16.65, 1.3, 21.44], [-17.57, 2.74, 22.2], [-18.09, 0.15, 22.18], [-16.54, 4.21, 22.7], [-0.1, 1.63, 22.84], [-15.05, 3.33, 23.13], [-15.92, 0.75, 23.1], [-5.15, 4.41, 36.02], [-7.05, 0.67, 35.12], [-5.15, 2.39, 34.79], [-7.05, 4.83, 32.89], [-5.15, 3.23, 32.29], [-7.04, 1.64, 31.55], [-5.1, 4.19, 29.85], [-7.0, 0.69, 29.21], [-5.12, 2.27, 28.51], [-7.09, 5.01, 26.7], [-5.26, 3.26, 26.2], [-7.26, 1.99, 25.56], [-8.95, 4.41, 36.02], [-10.85, 0.67, 35.12], [-8.95, 2.39, 34.79], [-10.84, 4.83, 32.89], [-8.95, 3.23, 32.29], [-10.84, 1.64, 31.55], [-8.91, 4.22, 29.97], [-10.85, 0.7, 29.26], [-8.93, 2.3, 28.66], [-10.85, 5.02, 26.86], [-8.98, 3.44, 26.52], [-10.75, 1.97, 25.67], [-12.75, 4.41, 36.02], [-14.65, 0.67, 35.12], [-12.74, 2.39, 34.79], [-14.64, 4.83, 32.89], [-12.74, 3.23, 32.29], [-14.64, 1.64, 31.55], [-12.78, 4.21, 29.95], [-14.67, 0.67, 29.15], [-12.76, 2.29, 28.63], [-14.56, 4.9, 26.69], [-12.69, 3.28, 26.41], [-14.43, 1.84, 25.48], [-16.55, 4.41, 36.02], [-18.45, 0.67, 35.12], [-16.54, 2.39, 34.79], [-18.44, 4.83, 32.89], [-16.54, 3.23, 32.29], [-18.44, 1.64, 31.55], [-16.58, 4.18, 29.83], [-18.47, 0.64, 29.06], [-16.56, 2.24, 28.49], [-18.41, 4.8, 26.49], [-16.48, 3.16, 26.2], [-18.4, 1.77, 25.35], [-1.35, 4.41, 36.02], [-3.25, 0.67, 35.12], [-1.35, 2.39, 34.79], [-3.25, 4.83, 32.89], [-1.35, 3.23, 32.29], [-3.24, 1.64, 31.55], [-1.36, 4.17, 29.76], [-3.23, 0.68, 29.14], [-1.38, 2.24, 28.4], [-3.32, 4.78, 26.37], [-1.39, 3.14, 26.01], [-3.5, 1.78, 25.28]], "relaxed_positions_A": [[-11.11, 1.02, 7.18], [-10.26, 3.57, 7.19], [-9.63, 0.12, 7.59], [-11.74, 2.68, 7.59], [-12.8, 4.15, 8.1], [-13.32, 1.6, 8.1], [-11.89, 0.47, 8.87], [-14.23, 3.03, 8.87], [-10.23, 4.85, 9.32], [-11.14, 2.29, 9.32], [-13.51, 3.12, 10.6], [-12.61, 0.56, 10.6], [-11.87, 2.35, 10.99], [-9.5, 4.91, 10.99], [-10.42, 1.23, 11.69], [-10.95, 3.79, 11.69], [-14.25, 2.68, 12.4], [-11.87, 0.12, 12.4], [-12.6, 1.91, 12.76], [-13.52, 4.47, 12.76], [-11.15, 0.21, 14.1], [-10.23, 2.76, 14.1], [-9.5, 4.55, 14.46], [-11.87, 2.0, 14.46], [-12.79, 3.44, 15.17], [-13.33, 0.88, 15.17], [-11.87, 4.88, 15.87], [-14.25, 2.32, 15.87], [-10.23, 4.11, 16.23], [-11.15, 1.56, 16.23], [-13.52, 2.41, 17.57], [-12.6, 4.97, 17.57], [-11.87, 1.64, 17.93], [-9.5, 4.2, 17.93], [-10.42, 0.53, 18.62], [-10.95, 3.08, 18.62], [-14.25, 1.97, 19.34], [-11.88, 4.52, 19.33], [-12.61, 1.2, 19.73], [-13.51, 3.75, 19.73], [-11.14, 4.57, 20.99], [-10.23, 2.02, 21.0], [-9.48, 3.84, 21.44], [-11.91, 1.28, 21.44], [-12.81, 2.72, 22.23], [-13.33, 0.15, 22.22], [-11.76, 4.19, 22.71], [-14.39, 1.62, 22.81], [-10.27, 3.31, 23.14], [-11.11, 0.73, 23.1], [-6.36, 1.02, 7.18], [-5.51, 3.57, 7.19], [-4.88, 0.12, 7.59], [-6.99, 2.68, 7.59], [-8.05, 4.15, 8.1], [-8.57, 1.6, 8.1], [-7.14, 0.47, 8.87], [-9.48, 3.03, 8.87], [-5.48, 4.85, 9.32], [-6.39, 2.29, 9.32], [-8.76, 3.12, 10.6], [-7.86, 0.56, 10.6], [-7.12, 2.35, 10.99], [-4.75, 4.91, 10.99], [-5.67, 1.23, 11.69], [-6.2, 3.79, 11.69], [-9.5, 2.68, 12.4], [-7.12, 0.12, 12.4], [-7.85, 1.91, 12.76], [-8.77, 4.47, 12.76], [-6.4, 0.21, 14.1], [-5.48, 2.76, 14.1], [-4.75, 4.55, 14.46], [-7.12, 2.0, 14.46], [-8.04, 3.44, 15.17], [-8.58, 0.88, 15.17], [-7.12, 4.88, 15.87], [-9.5, 2.32, 15.87], [-5.48, 4.11, 16.23], [-6.4, 1.56, 16.23], [-8.77, 2.41, 17.57], [-7.85, 4.97, 17.57], [-7.12, 1.64, 17.93], [-4.75, 4.2, 17.93], [-5.67, 0.53, 18.63], [-6.21, 3.08, 18.62], [-9.5, 1.97, 19.34], [-7.12, 4.53, 19.33], [-7.85, 1.2, 19.73], [-8.76, 3.76, 19.73], [-6.39, 4.57, 21.0], [-5.46, 2.03, 21.02], [-4.73, 3.83, 21.44], [-7.1, 1.29, 21.45], [-8.05, 2.72, 22.22], [-8.56, 0.16, 22.23], [-6.99, 4.19, 22.72], [-9.62, 1.63, 22.73], [-5.52, 3.31, 23.16], [-6.33, 0.74, 23.12], [-1.61, 1.02, 7.18], [-0.77, 3.57, 7.19], [-0.13, 0.12, 7.59], [-2.24, 2.68, 7.59], [-3.3, 4.15, 8.1], [-3.82, 1.6, 8.1], [-2.39, 0.47, 8.87], [-4.73, 3.03, 8.87], [-0.73, 4.85, 9.32], [-1.64, 2.29, 9.32], [-4.01, 3.12, 10.6], [-3.11, 0.56, 10.6], [-2.37, 2.35, 10.99], [-0.0, 4.91, 10.99], [-0.92, 1.23, 11.69], [-1.45, 3.79, 11.69], [-4.75, 2.68, 12.4], [-2.37, 0.12, 12.4], [-3.1, 1.91, 12.76], [-4.02, 4.47, 12.76], [-1.65, 0.21, 14.1], [-0.73, 2.76, 14.1], [0.0, 4.55, 14.46], [-2.37, 2.0, 14.46], [-3.29, 3.44, 15.17], [-3.83, 0.88, 15.17], [-2.37, 4.88, 15.87], [-4.75, 2.32, 15.87], [-0.73, 4.11, 16.23], [-1.65, 1.56, 16.23], [-4.02, 2.41, 17.57], [-3.1, 4.97, 17.57], [-2.37, 1.64, 17.93], [0.0, 4.2, 17.93], [-0.92, 0.53, 18.62], [-1.46, 3.08, 18.62], [-4.74, 1.97, 19.34], [-2.37, 4.53, 19.33], [-3.1, 1.2, 19.72], [-4.02, 3.76, 19.72], [-1.64, 4.58, 20.99], [-0.72, 2.03, 21.02], [0.0, 3.82, 21.44], [-2.37, 1.29, 21.44], [-3.3, 2.73, 22.19], [-3.82, 0.15, 22.2], [-2.26, 4.21, 22.72], [-4.82, 1.63, 22.81], [-0.8, 3.32, 23.16], [-1.63, 0.75, 23.12], [-15.85, 1.02, 7.18], [-15.01, 3.57, 7.19], [-14.38, 0.12, 7.59], [-16.49, 2.68, 7.59], [-17.55, 4.15, 8.1], [-18.07, 1.6, 8.1], [-16.64, 0.47, 8.87], [-18.98, 3.03, 8.87], [-14.98, 4.85, 9.32], [-15.89, 2.29, 9.32], [-18.26, 3.12, 10.6], [-17.36, 0.56, 10.6], [-16.62, 2.35, 10.99], [-14.25, 4.91, 10.99], [-15.17, 1.23, 11.69], [-15.7, 3.79, 11.69], [-19.0, 2.68, 12.4], [-16.62, 0.12, 12.4], [-17.35, 1.91, 12.76], [-18.27, 4.47, 12.76], [-15.89, 0.21, 14.1], [-14.97, 2.76, 14.1], [-14.25, 4.55, 14.46], [-16.62, 2.0, 14.46], [-17.54, 3.44, 15.17], [-18.08, 0.88, 15.17], [-16.62, 4.88, 15.87], [-19.0, 2.32, 15.87], [-14.97, 4.11, 16.23], [-15.89, 1.56, 16.23], [-18.27, 2.41, 17.57], [-17.35, 4.97, 17.57], [-16.62, 1.64, 17.93], [-14.25, 4.2, 17.93], [-15.17, 0.53, 18.62], [-15.7, 3.08, 18.62], [-0.0, 1.97, 19.34], [-16.63, 4.52, 19.33], [-17.35, 1.2, 19.72], [-18.27, 3.76, 19.72], [-15.89, 4.57, 20.99], [-14.97, 2.02, 21.02], [-14.25, 3.83, 21.45], [-16.65, 1.29, 21.44], [-17.57, 2.73, 22.21], [-18.09, 0.15, 22.19], [-16.53, 4.21, 22.7], [-0.1, 1.63, 22.83], [-15.05, 3.33, 23.14], [-15.91, 0.75, 23.1], [-5.16, 4.42, 36.03], [-7.06, 0.68, 35.13], [-5.15, 2.4, 34.8], [-7.05, 4.84, 32.9], [-5.15, 3.24, 32.3], [-7.05, 1.65, 31.57], [-5.11, 4.21, 29.86], [-7.01, 0.69, 29.24], [-5.12, 2.29, 28.52], [-7.1, 5.0, 26.71], [-5.23, 3.26, 26.2], [-7.23, 1.97, 25.56], [-8.96, 4.42, 36.03], [-10.86, 0.68, 35.13], [-8.95, 2.4, 34.8], [-10.85, 4.84, 32.9], [-8.95, 3.24, 32.3], [-10.85, 1.65, 31.57], [-8.92, 4.2, 29.99], [-10.85, 0.68, 29.29], [-8.93, 2.29, 28.66], [-10.86, 5.03, 26.86], [-8.98, 3.41, 26.5], [-10.79, 1.97, 25.67], [-12.76, 4.42, 36.03], [-14.66, 0.68, 35.13], [-12.75, 2.4, 34.8], [-14.65, 4.84, 32.9], [-12.75, 3.24, 32.3], [-14.65, 1.65, 31.57], [-12.76, 4.21, 29.97], [-14.67, 0.68, 29.2], [-12.76, 2.29, 28.65], [-14.58, 4.94, 26.74], [-12.7, 3.32, 26.45], [-14.46, 1.86, 25.51], [-16.56, 4.42, 36.03], [-18.46, 0.68, 35.13], [-16.55, 2.4, 34.8], [-18.45, 4.84, 32.9], [-16.55, 3.24, 32.3], [-18.45, 1.65, 31.57], [-16.58, 4.19, 29.87], [-18.47, 0.67, 29.11], [-16.57, 2.27, 28.53], [-18.41, 4.85, 26.53], [-16.48, 3.22, 26.25], [-18.39, 1.81, 25.38], [-1.36, 4.42, 36.03], [-3.26, 0.68, 35.13], [-1.36, 2.4, 34.8], [-3.25, 4.84, 32.9], [-1.36, 3.24, 32.3], [-3.25, 1.65, 31.57], [-1.37, 4.2, 29.77], [-3.24, 0.71, 29.2], [-1.38, 2.28, 28.41], [-3.31, 4.81, 26.4], [-1.36, 3.2, 26.03], [-3.46, 1.8, 25.29]], "largest_force_eV_per_A": 0.05}, "run_times": ["structure search with the learned potential PET-MAD and D3 (260 atoms): 911 s on 16 vCPUs (AMD EPYC).", "r²SCAN+rVV10 potentials and edges of a bulk crystal in our DFT code (10 atoms): 8 s on 16 vCPUs (AMD EPYC).", "HSE06 band edges of a bulk crystal in our DFT code (10 atoms): 20 s on 16 vCPUs (Intel Xeon).", "r²SCAN+rVV10 relaxation of a slab in our DFT code, 3 runs (60 to 260 atoms): 72 to 2,672 s each on 16 vCPUs (AMD EPYC, Intel Xeon).", "r²SCAN+rVV10 single point of a slab in our DFT code, 3 runs (60 to 260 atoms): 90 to 667 s each on 16 vCPUs (AMD EPYC, Intel Xeon)."]}